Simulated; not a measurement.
{"material": "I-4 ZnAl₂Se₄(100) on I-42d ZnGeP₂(100)", "family": "junctions of semiconductors and insulators", "design": {"substrate": "ZnGeP2", "film": "ZnAl2Se4", "fit": 1}, "method": "One abrupt interface between two stoichiometric slabs in vacuum, at 0 K, with the film strained to the substrate. Indices are on the axes of each space group's standard setting. Each crystal was relaxed beforehand in r²SCAN+rVV10 in VASP. The learned potential PET-MAD ranked its faces and endings, and with D3 chose the arrangement, and but for magnetic metals and some other magnets set the film's thinning and inner displacements and each slab's far face, which DFT holds as they are. r²SCAN+rVV10 in our DFT code (PAW, 480 eV, dipole correction) relaxed up to 6 Å on each side of the interface, and the same atoms of each slab alone, for up to three pairs of endings. The values are those of the pair with the highest work of separation less the cost of its two cuts, which is the potential's less what the bare slabs gain in DFT. Band edges are those of the unstrained bulk crystals in HSE06, plus any spin–orbit shift from r²SCAN in VASP, lined up by the atoms' potentials in each slab's middle, and followed to the interface along any field there.", "check_against_measurements": {"summary": "The valence offsets were compared with published measurements on 103 pairs, whatever face was measured, and the conduction offsets on 40, many of them derived from measured gaps. They were 0.91 and 0.93 eV off (root mean square). Half of the valence offsets were within 0.38 eV, but 19 missed by over 1 eV, and the worst by 3.9 eV. Sorted afterwards, those with a face that is said to be made neutral by a partly filled plane, or with a warning of a field, did no better than predicting no change, and those with a gap of over 6 eV were about 1.2 eV off. The work and the dipole are unchecked. About a fifth of the library was added after this comparison: most of its magnets, ordered alloys and semimetals, every crystal of over 24 atoms, and those with Pr, Nd or a noble gas.", "properties": {"valence offset": {"bar": "missed, with a mean error in a change of 0.92 eV, against a bar of 0.35 and 1.76 for predicting no change", "least_change_taken_as_resolved": "0.95 eV"}, "conduction offset": {"bar": "missed, with a mean error in a change of 0.70 eV, against a bar of 0.35 and 1.42 for predicting no change", "least_change_taken_as_resolved": "0.95 eV"}}}, "warnings": ["Nothing tests how far the two crystals would react in time, or whether this interface could be grown. Other faces, endings or oxygen contents can give very different values."], "caution": "Some of these results are doubtful; see the notes after them.", "substrate": {"formula": "ZnGeP2", "space_group": "I-42d", "lattice_lengths_A": [5.432, 5.432, 10.681], "face": "(100)", "cells_in_the_ending": 1, "outer_planes_before_relaxing": "P₂, Zn₂Ge₂ at 1.4 Å, P₄ at 2.7 Å (the cut goes through a plane of P₄, and leaves it partly filled, with P₂)", "on_the_relaxed_bare_face": "each element's outermost atom lies at a depth of 0.0 Å for P, 1.4 Å for Ge and 1.6 Å for Zn", "hse06_gap_eV": 1.87, "r2scan_rvv10_gap_without_spin_orbit_coupling_eV": 1.39, "spin_orbit_coupling_included": true, "bare_ionisation_energy_eV": 5.61, "bare_electron_affinity_eV": 3.74}, "film": {"formula": "ZnAl2Se4", "space_group": "I-4", "lattice_lengths_A": [5.543, 5.543, 10.852], "face": "(100)", "cells_in_the_ending": 1, "outer_planes_before_relaxing": "Se₂, ZnAl₂ at 1.5 Å, Se₄ at 2.8 Å (the cut goes through a plane of Se₄, and leaves it partly filled, with Se₂)", "on_the_relaxed_bare_face": "each element's outermost atom lies at a depth of 0.0 Å for Se, 1.4 Å for Al and 1.8 Å for Zn", "note": "The lattice lengths are the unstrained crystal's, and the bare levels the strained film's.", "hse06_gap_eV": 3.23, "r2scan_rvv10_gap_without_spin_orbit_coupling_eV": 2.89, "spin_orbit_coupling_included": true, "bare_ionisation_energy_eV": 7.25, "bare_electron_affinity_eV": 4.02}, "fit": "1 cell of ZnAl₂Se₄(100) on 1 of ZnGeP₂(100), with [010] along [010], in 58.0 Å² and 121 atoms; the film is strained by −1.6% and −2.0% in the plane and +2.0% along its normal", "values": {"valence_offset_eV": -0.88, "conduction_offset_eV": 0.49, "work_of_separation_J_per_m2": 1.46, "shortest_distance_across_A": 2.29, "interface_dipole_eV": 0.76, "alignment": "straddling (type I), with the lower conduction edge in ZnGeP₂ and the higher valence edge in ZnGeP₂"}, "standard_errors": {}, "definitions": {"valence_offset_eV": "The film's valence edge less the substrate's.", "conduction_offset_eV": "The film's conduction edge less the substrate's.", "work_of_separation_J_per_m2": "The energy to part the interface into two relaxed slabs, with the film still strained.", "shortest_distance_across_A": "The shortest distance between an atom of the substrate and one of the film.", "interface_dipole_eV": "How far joining raises the film's levels against the substrate's, from where a common vacuum level puts them."}, "search": ["the learned potential PET-MAD, with D3's dispersion, relaxed 64 placings of 2 pairs of endings, and has a work of separation of 1.49 J/m² for this one", "ZnGeP₂ ends, before relaxing and in one cell of its face, in P₂, Zn₂Ge₂ at 1.4 Å, P₄ at 2.7 Å (the cut goes through a plane of P₄, and leaves it partly filled, with P₂)", "ZnAl₂Se₄ ends, before relaxing and in one cell of its face, in Se₂, ZnAl₂ at 1.5 Å, Se₄ at 2.8 Å (the cut goes through a plane of Se₄, and leaves it partly filled, with Se₂)"], "other_endings": ["in the same DFT with ZnGeP₂ ending in ZnGe, P₄ at 1.4 Å, Zn₂Ge₂ at 2.7 Å (the cut goes through a plane of Zn₂Ge₂, and leaves it partly filled, with ZnGe), which ranks 0.94 J/m² behind: valence offset −1.44 eV, conduction offset −0.08 eV, dipole +0.89 eV and work of separation 0.62 J/m², with a bare ionisation energy of 4.92 eV for ZnGeP₂ and Se–Zn nearest across (its joined cell's furthest atom, of Ge, moved 2.15 Å; less sure, for a rearranged joined cell)"], "bonding": "shortest distance across 2.29 Å (Al–P, the film's atom first); contacts within 1.17 times their covalent radii and 0.7 Å of both atoms' shortest: Al–P 1.7 per nm² at 2.29 Å, Zn–P 1.7 per nm² at 2.30 Å, Se–Zn 5.2 per nm² at 2.47–2.56 Å, Se–Ge 1.7 per nm² at 2.50 Å", "structure": {"cell_A": [[5.432, 0.0, 0.0], [0.0, 10.681, 0.0], [0.0, 0.0, 57.6]], "symbols": "P P Zn Zn Ge Ge P P P P Zn Zn Ge Ge P P P P Zn Zn Ge Ge P P P P Zn Zn Ge Ge P P P P Zn Zn Ge Ge P P P P Zn Zn Ge Ge P P P P Zn Zn Ge Ge P P P P Zn Zn Ge Ge P P P P Zn Zn Ge Ge P P Se Se Zn Al Al Se Se Se Se Zn Al Al Se Se Se Se Zn Al Al Se Se Se Se Zn Al Al Se Se Se Se Zn Al Al Se Se Se Se Zn Al Al Se Se Se Se Zn Al Al Se Se", "substrate_atoms": 72, "positions_from_the_learned_potential_A": [[0.94, 2.16, 6.56], [4.78, 3.75, 6.66], [2.17, 7.3, 8.29], [0.29, 0.52, 8.09], [2.77, 2.9, 7.98], [0.44, 5.46, 8.02], [1.47, 4.04, 9.53], [4.15, 6.57, 9.26], [3.93, 1.32, 9.28], [1.31, 9.34, 9.2], [5.41, 2.62, 10.65], [2.79, 5.4, 10.8], [5.35, 8.05, 10.61], [2.68, 10.64, 10.65], [4.05, 9.35, 12.01], [1.36, 1.3, 12.03], [1.3, 6.75, 12.03], [4.11, 3.99, 12.08], [2.72, 8.01, 13.39], [0.0, 0.0, 13.39], [2.72, 2.67, 13.39], [0.0, 5.34, 13.39], [1.36, 4.01, 14.73], [4.1, 6.68, 14.75], [4.05, 1.34, 14.75], [1.36, 9.35, 14.77], [0.0, 2.67, 16.11], [2.72, 5.34, 16.11], [0.0, 8.01, 16.11], [2.72, 0.0, 16.11], [4.07, 9.35, 17.44], [1.38, 1.34, 17.47], [1.34, 6.68, 17.47], [4.07, 4.01, 17.49], [2.72, 8.01, 18.82], [0.0, 0.0, 18.82], [2.72, 2.67, 18.82], [0.0, 5.34, 18.82], [1.36, 4.01, 20.16], [4.1, 6.68, 20.18], [4.05, 1.34, 20.18], [1.36, 9.35, 20.2], [0.0, 2.67, 21.54], [2.72, 5.34, 21.54], [0.0, 8.01, 21.54], [2.72, 0.0, 21.54], [4.07, 9.35, 22.88], [1.38, 1.34, 22.9], [1.34, 6.68, 22.9], [4.07, 4.01, 22.92], [2.72, 8.01, 24.26], [0.0, 0.0, 24.26], [2.72, 2.67, 24.26], [0.0, 5.34, 24.26], [1.36, 4.01, 25.59], [4.09, 6.68, 25.61], [4.06, 1.34, 25.61], [1.36, 9.35, 25.63], [0.01, 2.66, 26.98], [2.73, 5.33, 26.97], [5.42, 8.02, 26.96], [2.7, 0.02, 26.98], [4.1, 9.38, 28.31], [1.41, 1.36, 28.34], [1.3, 6.66, 28.31], [4.05, 3.98, 28.34], [2.69, 8.01, 29.57], [5.32, 0.18, 29.67], [2.75, 2.65, 29.77], [0.11, 5.16, 29.64], [1.25, 3.83, 31.1], [4.15, 1.49, 31.16], [1.28, 6.56, 51.04], [4.12, 9.45, 50.93], [2.37, 5.76, 49.19], [3.09, 10.26, 49.08], [0.03, 7.94, 49.69], [4.12, 1.45, 48.09], [1.27, 3.92, 48.03], [1.34, 9.2, 47.99], [4.12, 6.81, 47.96], [0.02, 10.68, 46.58], [5.42, 5.35, 46.6], [2.71, 2.68, 46.59], [1.39, 6.75, 45.24], [3.99, 9.27, 45.19], [4.16, 3.93, 45.16], [1.33, 1.41, 45.11], [2.71, 5.33, 43.76], [2.71, 0.01, 43.76], [5.43, 8.01, 43.76], [4.1, 1.42, 42.42], [1.27, 3.93, 42.36], [1.44, 9.27, 42.34], [4.04, 6.76, 42.28], [5.43, 10.67, 40.94], [5.43, 5.36, 40.94], [2.71, 2.67, 40.94], [1.39, 6.76, 39.59], [3.99, 9.27, 39.54], [4.16, 3.93, 39.51], [1.33, 1.41, 39.46], [2.71, 5.33, 38.11], [2.71, 0.01, 38.11], [5.43, 8.01, 38.11], [4.11, 1.42, 36.78], [1.27, 3.92, 36.73], [1.44, 9.26, 36.68], [4.03, 6.77, 36.63], [5.43, 10.67, 35.3], [5.41, 5.34, 35.32], [2.71, 2.67, 35.3], [1.41, 6.73, 33.97], [3.96, 9.29, 33.9], [4.15, 3.93, 33.88], [1.31, 1.43, 33.82], [2.56, 5.16, 32.45], [2.82, 0.16, 32.44], [0.01, 8.01, 32.57], [1.36, 9.37, 31.14], [4.12, 6.62, 31.08]], "relaxed_positions_A": [[0.94, 2.16, 6.56], [4.78, 3.75, 6.66], [2.17, 7.3, 8.29], [0.29, 0.52, 8.09], [2.77, 2.9, 7.98], [0.44, 5.46, 8.02], [1.47, 4.04, 9.53], [4.15, 6.57, 9.26], [3.93, 1.32, 9.28], [1.31, 9.34, 9.2], [5.41, 2.62, 10.65], [2.79, 5.4, 10.8], [5.35, 8.05, 10.61], [2.68, 10.64, 10.65], [4.05, 9.35, 12.01], [1.36, 1.3, 12.03], [1.3, 6.75, 12.03], [4.11, 3.99, 12.08], [2.72, 8.01, 13.39], [0.0, 0.0, 13.39], [2.72, 2.67, 13.39], [0.0, 5.34, 13.39], [1.36, 4.01, 14.73], [4.1, 6.68, 14.75], [4.05, 1.34, 14.75], [1.36, 9.35, 14.77], [0.0, 2.67, 16.11], [2.72, 5.34, 16.11], [0.0, 8.01, 16.11], [2.72, 0.0, 16.11], [4.07, 9.35, 17.44], [1.38, 1.34, 17.47], [1.34, 6.68, 17.47], [4.07, 4.01, 17.49], [2.72, 8.01, 18.82], [0.0, 0.0, 18.82], [2.72, 2.67, 18.82], [0.0, 5.34, 18.82], [1.36, 4.01, 20.16], [4.1, 6.68, 20.18], [4.05, 1.34, 20.18], [1.36, 9.35, 20.2], [0.0, 2.67, 21.54], [2.72, 5.34, 21.54], [0.0, 8.01, 21.54], [2.72, 0.0, 21.54], [4.07, 9.35, 22.88], [1.38, 1.34, 22.9], [1.34, 6.68, 22.9], [4.07, 4.01, 22.92], [2.72, 8.01, 24.26], [0.0, 0.0, 24.26], [2.72, 2.67, 24.26], [0.0, 5.34, 24.26], [1.36, 4.0, 25.59], [4.09, 6.68, 25.61], [4.05, 1.33, 25.61], [1.36, 9.35, 25.64], [0.01, 2.66, 26.98], [2.73, 5.33, 26.96], [5.42, 8.02, 26.96], [2.7, 0.02, 26.98], [4.1, 9.38, 28.31], [1.4, 1.36, 28.34], [1.31, 6.66, 28.31], [4.05, 3.98, 28.34], [2.7, 8.02, 29.56], [5.32, 0.19, 29.68], [2.76, 2.65, 29.78], [0.11, 5.17, 29.64], [1.23, 3.81, 31.1], [4.16, 1.51, 31.18], [1.28, 6.56, 51.05], [4.11, 9.45, 50.94], [2.37, 5.76, 49.2], [3.09, 10.26, 49.09], [0.03, 7.94, 49.7], [4.12, 1.45, 48.1], [1.27, 3.92, 48.04], [1.34, 9.2, 48.0], [4.11, 6.81, 47.97], [0.02, 10.68, 46.59], [5.41, 5.35, 46.61], [2.71, 2.68, 46.59], [1.39, 6.75, 45.25], [3.99, 9.27, 45.2], [4.15, 3.93, 45.17], [1.32, 1.41, 45.12], [2.71, 5.33, 43.77], [2.71, 0.01, 43.77], [5.43, 8.01, 43.77], [4.1, 1.42, 42.43], [1.27, 3.93, 42.37], [1.44, 9.27, 42.35], [4.04, 6.75, 42.29], [5.43, 10.67, 40.95], [5.43, 5.35, 40.94], [2.71, 2.67, 40.95], [1.38, 6.76, 39.6], [3.99, 9.27, 39.55], [4.15, 3.93, 39.52], [1.32, 1.41, 39.47], [2.71, 5.33, 38.12], [2.71, 0.01, 38.12], [5.43, 8.01, 38.12], [4.11, 1.42, 36.79], [1.26, 3.92, 36.74], [1.44, 9.26, 36.69], [4.02, 6.77, 36.64], [5.44, 10.67, 35.31], [5.41, 5.35, 35.32], [2.71, 2.67, 35.3], [1.42, 6.72, 33.97], [3.96, 9.28, 33.91], [4.15, 3.92, 33.88], [1.31, 1.43, 33.82], [2.56, 5.14, 32.44], [2.82, 0.16, 32.44], [0.01, 8.0, 32.58], [1.35, 9.36, 31.14], [4.11, 6.62, 31.09]], "largest_force_eV_per_A": 0.013}, "notes_on_the_results": {"known_limit": "Our DFT code often warns that a k-mesh, which is shifted off Γ, lacks the crystal's symmetry. For 107 bulk crystals with that warning, the HSE06 gaps were within 0.1 eV of VASP's. Its effect on the slabs is untested. ", "warnings": ["ZnGeP₂'s bare levels, and so the dipole, are those of its partly filled plane, and may be far from a real surface's. So may the line-up, where the crystals hardly bond.", "ZnAl₂Se₄'s bare levels, and so the dipole, are those of its partly filled plane, and may be far from a real surface's. So may the line-up, where the crystals hardly bond."]}, "run_times": ["structure search with the learned potential PET-MAD and D3 (121 atoms): 299 s on 16 vCPUs (Intel Xeon).", "r²SCAN+rVV10 potentials and edges of a bulk crystal in our DFT code, 2 runs (7 to 8 atoms): 5 to 7 s each on 16 vCPUs (AMD EPYC).", "HSE06 band edges of a bulk crystal in our DFT code, 2 runs (7 to 8 atoms): 12 to 21 s each on 16 vCPUs (AMD EPYC).", "r²SCAN+rVV10 relaxation of a slab in our DFT code, 5 runs (49 to 121 atoms): 73 to 430 s each on 16 vCPUs (Intel Xeon).", "r²SCAN+rVV10 single point of a slab in our DFT code, 5 runs (49 to 121 atoms): 32 to 154 s each on 16 vCPUs (Intel Xeon)."]}